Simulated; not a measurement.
{"formula": "Hf3NiGa2Al3", "space_group": "P-62m", "property": "orbital make-up of the electronic states", "method": {"name": "r²SCAN, with Löwdin's projections of the states", "program": "our DFT code", "known_error": "In our tests on 61 crystals, our DFT code and VASP agreed within 0.05 eV on a centre and 1 point on a share nine times in ten, but another choice of orbitals often changes a share by 10 to 60% of itself, and typically moves a centre by 0.1 eV, or by 0.3 for an early metal's d and 0.7 for a metal's p."}, "notes": ["Our DFT code projects the states on free atoms' orbitals, made orthogonal by Löwdin's method, and our own script averages over energy, so counts and shares are approximate.", "A shell's centre is the mean energy of the middle 80% of its filled states, over all its element's atoms, and its marks are the means around their 10% and 90% points. Its count includes its share of the bonds, so a formally empty shell has one too.", "Energies are from the Fermi level, and states are counted down to −12 eV, or −17 for Hf 5d, Ga 4s, Ga 4p and Al 3p. A shell may have gaps between its marks, so its centre is a mean and needn't be a level. Weight in a distant band can pull a mark far out, and the centre too.", "Densities of states are of both spins, and are converged to about 5%, except beside narrow peaks and in dips. Those at the Fermi level are averaged over about 0.1 eV, so beside a steep edge they take in its tail.", "The rest of the states lies in shells that aren't named, such as most elements' outer s, or in no orbital, as between the atoms. Most metals' empty p shells aren't projected on, so their neighbours' counts and shares take in part of that weight.", "These states are calculated without spin–orbit coupling, which would split Hf 5d."], "values": {"filled_shells": {"Hf 5d": {"electrons_per_atom": 3.1, "centre_eV": -2.65, "lower_mark_eV": -6.5, "upper_mark_eV": -0.5}, "Ni 3d": {"electrons_per_atom": 8.8, "centre_eV": -2.86, "lower_mark_eV": -3.9, "upper_mark_eV": -1.7}, "Ga 4s": {"electrons_per_atom": 1.0, "centre_eV": -7.7, "lower_mark_eV": -9.9, "upper_mark_eV": -4.0}, "Ga 4p": {"electrons_per_atom": 2.5, "centre_eV": -3.44, "lower_mark_eV": -7.2, "upper_mark_eV": -1.3}, "Al 3p": {"electrons_per_atom": 2.3, "centre_eV": -4.02, "lower_mark_eV": -8.3, "upper_mark_eV": -1.2}}, "states_at_the_fermi_level_per_eV_per_atom": 0.62, "mean_states_per_eV_per_atom_in_ranges_from_the_fermi_level": {"−1.5 to 0 eV": 0.34, "−0.3 to 0 eV": 0.49, "0 to 0.3 eV": 0.72, "0 to 1.5 eV": 0.52}, "shares_at_the_fermi_level_percent": {"Hf 5d": 59, "Al 3p": 12, "Ni 3d": 12, "Ga 4p": 8, "Ga 4s": 1, "the rest": 8}, "states_at_the_fermi_level_per_eV_per_atom_of_its_element": {"Hf 5d": 1.11, "Ni 3d": 0.65, "Ga 4s": 0.018, "Ga 4p": 0.23, "Al 3p": 0.22}}, "structure": {"cell": {"a": 6.604, "c": 3.925}, "sites": [["Hf", "3f", 0.4026, 0, 0], ["Ni", "1a", 0, 0, 0], ["Ga", "2d", "1/3", "2/3", 0.5], ["Al", "3g", 0.7625, 0, 0.5]], "relaxed_in": "r²SCAN", "starting_structure": "a guess, made by putting other elements into another crystal's structure, and relaxing or resizing it with learned potentials"}, "ground_state": {"method": "r²SCAN", "program": "our DFT code", "energy_above_hull_meV_per_atom": 8, "magnetic_order": "none"}, "notes_on_the_results": {"notes": ["Within 1.5 eV of the Fermi level the density of states, per eV and atom and averaged over about 0.1 eV, is highest (0.76) at +0.10 eV. It stays above half of that from −0.33 to +0.42 eV. Within 1.5 eV of the Fermi level it is lowest (0.25) at −0.65 eV."]}, "run_times": {"this_property": ["Our DFT code, r²SCAN single point with density of states (9 atoms, 324 k-points, 2,448-point k-mesh for the density of states): 21 s on 16 vCPUs (AMD EPYC)."]}}